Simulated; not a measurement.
{"series": "Single impacts of an atom at 5 eV on bare Mo(110), along the normal, aimed at point 1 of an evenly scattered sequence", "what_changes": "the projectile", "about": "These values are gathered from the members' own records, and the series may have further members that aren't given here. A pair of members is compared in the methods that have both. The methods disagree on it if two put it in opposite orders, each by more than any stated margin, and it's otherwise too close to tell if one is within that margin. Signs are counted likewise. A percentage is null where the mean size is within the margin. Agreement between methods doesn't show that they're right.", "quantities": [{"quantity": "the share of its energy that the projectile takes away, in %", "methods_and_checks": ["Each value is from one trajectory of a neutral atom into a slab at rest, by Born–Oppenheimer dynamics in VASP in the functional that is named. It hasn't been checked against measurements. The periodic cells are small, which can change what leaves and the damage. Such cells were tested against much larger ones with Ar, on a learned potential. Where either cell lost an atom off its top, both lost as many in about 70%. The counts of broken bonds differed by 28% of their mean. Bonds are judged by distance."], "members": [{"member": "H", "note": "In r²SCAN: The H is reflected, and keeps 4.60 eV (91.9% of its energy). Nothing else leaves within 99 fs. No bond is left broken or new. The share leaves out the H's loss to the metal's electrons, which may well be the larger. Its own record lists a doubt.", "r²SCAN": 91.9}, {"member": "F", "note": "In r²SCAN: The F stays, and once relaxed lies 1.7 Å above the host's top, bonded to 2 Mo (2.14 to 2.17 Å). Nothing leaves within 623 fs. Once relaxed, the slab's remaining atoms are within 0.1 Å of their places, and no bond between them is broken or new.", "r²SCAN": 0.0}, {"member": "Cl", "note": "In r²SCAN: The Cl stays, and once relaxed lies 2.0 Å above the host's top, bonded to 3 Mo (2.49 to 2.60 Å). Nothing leaves within 640 fs. Once relaxed, the slab's remaining atoms are within 0.1 Å of their places, and no bond between them is broken or new. Its own record lists a doubt.", "r²SCAN": 0.0}]}, {"quantity": "the projectile's greatest depth beneath the host's highest atom, in Å", "methods_and_checks": ["Each value is from one trajectory of a neutral atom into a slab at rest, by Born–Oppenheimer dynamics in VASP in the functional that is named. It hasn't been checked against measurements."], "members": [{"member": "H", "note": "Its own record lists a doubt.", "r²SCAN": -0.25}, {"member": "F", "r²SCAN": -0.99}, {"member": "Cl", "note": "Its own record lists a doubt.", "r²SCAN": -1.37}]}, {"quantity": "the greatest kinetic energy of any of the slab's atoms, in eV", "methods_and_checks": ["Each value is from one trajectory of a neutral atom into a slab at rest, by Born–Oppenheimer dynamics in VASP in the functional that is named. It hasn't been checked against measurements."], "members": [{"member": "H", "note": "Its own record lists a doubt.", "r²SCAN": 0.11}, {"member": "F", "r²SCAN": 2.61}, {"member": "Cl", "note": "Its own record lists a doubt.", "r²SCAN": 3.64}]}, {"quantity": "the potential energy at the step with the greatest force on the projectile, in eV", "methods_and_checks": ["Single points in VASP on structures from one r²SCAN trajectory for each member, counted from the slab at rest and the projectile far away. All the methods share those structures, and what an impact leaves is partly chance, so their agreement doesn't make a jump between members a trend. No such energy has been checked against a measurement."], "members": [{"member": "H", "note": "Its own record lists a doubt.", "r²SCAN": 1.12, "r²SCAN+rVV10": 1.1, "PBEsol": 1.0, "RPBE": 1.37}, {"member": "F", "r²SCAN": 1.7, "r²SCAN+rVV10": 1.6, "PBEsol": 1.14, "RPBE": 2.32}, {"member": "Cl", "note": "Its own record lists a doubt.", "r²SCAN": 1.5, "r²SCAN+rVV10": 1.3, "PBEsol": 0.86, "RPBE": 2.15}], "agreement": {"margin": 0.2, "all methods": {"on_each_member's_sign": {"agree": 3, "disagree": 0}, "on_each_pair's_order": {"agree": 0, "disagree": 0, "too_close_to_tell": 3}}, "r²SCAN+rVV10 against r²SCAN": {"on_each_member's_sign": {"agree": 3, "disagree": 0}, "on_each_pair's_order": {"agree": 1, "disagree": 0, "too_close_to_tell": 2}, "mean_difference": -0.107, "mean_absolute_difference_as_percent_of_the_mean_size": 7.4, "mean_absolute_difference_in_changes_between_members_as_percent_of_their_mean_size": 31.0}, "PBEsol against r²SCAN": {"on_each_member's_sign": {"agree": 3, "disagree": 0}, "on_each_pair's_order": {"agree": 0, "disagree": 0, "too_close_to_tell": 3}, "mean_difference": -0.44, "mean_absolute_difference_as_percent_of_the_mean_size": 30.6, "mean_absolute_difference_in_changes_between_members_as_percent_of_their_mean_size": 89.7}, "RPBE against r²SCAN": {"on_each_member's_sign": {"agree": 3, "disagree": 0}, "on_each_pair's_order": {"agree": 2, "disagree": 0, "too_close_to_tell": 1}, "mean_difference": 0.507, "mean_absolute_difference_as_percent_of_the_mean_size": 35.2, "mean_absolute_difference_in_changes_between_members_as_percent_of_their_mean_size": 69.0}}}, {"quantity": "the lasting energy of the relaxed slab and of all that left it, in eV", "methods_and_checks": ["Single points in VASP on structures from one r²SCAN trajectory for each member, counted from the slab at rest and the projectile far away. All the methods share those structures, and what an impact leaves is partly chance, so their agreement doesn't make a jump between members a trend. No such energy has been checked against a measurement. The periodic cells are small, which can change what leaves and the damage. Such cells were tested against much larger ones with Ar, on a learned potential. Where either cell lost an atom off its top, both lost as many in about 70%. The counts of broken bonds differed by 28% of their mean. Bonds are judged by distance."], "members": [{"member": "H", "note": "No bond is left broken or new. Its own record lists a doubt."}, {"member": "F", "note": "One k-point couples the damage to its periodic images, so each method's value includes +0.12 eV, by which a shifted 2×2 mesh changes r²SCAN's on the same structures.", "r²SCAN": -4.95, "r²SCAN+rVV10": -5.04, "PBEsol": -5.27, "RPBE": -4.48}, {"member": "Cl", "note": "One k-point couples the damage to its periodic images, so each method's value includes +0.10 eV, by which a shifted 2×2 mesh changes r²SCAN's on the same structures. Its own record lists a doubt.", "r²SCAN": -4.32, "r²SCAN+rVV10": -4.51, "PBEsol": -4.64, "RPBE": -3.7}], "agreement": {"margin": 0.3, "all methods": {"on_each_member's_sign": {"agree": 2, "disagree": 0}, "on_each_pair's_order": {"agree": 1, "disagree": 0}}, "r²SCAN+rVV10 against r²SCAN": {"on_each_member's_sign": {"agree": 2, "disagree": 0}, "on_each_pair's_order": {"agree": 1, "disagree": 0}, "mean_difference": -0.14, "mean_absolute_difference_as_percent_of_the_mean_size": 3.0, "mean_absolute_difference_in_changes_between_members_as_percent_of_their_mean_size": 15.9}, "PBEsol against r²SCAN": {"on_each_member's_sign": {"agree": 2, "disagree": 0}, "on_each_pair's_order": {"agree": 1, "disagree": 0}, "mean_difference": -0.32, "mean_absolute_difference_as_percent_of_the_mean_size": 6.9, "mean_absolute_difference_in_changes_between_members_as_percent_of_their_mean_size": 0.0}, "RPBE against r²SCAN": {"on_each_member's_sign": {"agree": 2, "disagree": 0}, "on_each_pair's_order": {"agree": 1, "disagree": 0}, "mean_difference": 0.545, "mean_absolute_difference_as_percent_of_the_mean_size": 11.8, "mean_absolute_difference_in_changes_between_members_as_percent_of_their_mean_size": 23.8}}}]}